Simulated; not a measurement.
{"formula": "Zr5CoBi3", "space_group": "P6_3/mcm", "property": "Bader charges", "method": {"name": "r²SCAN, with Bader's analysis of the density", "program": "our DFT code", "known_error": "In our tests on over 100 crystals, our DFT code's and VASP's mean charges of an element differed by 0.01 e in the median, and by about 0.3 e at most, in perchlorates, where our DFT code's match a calculation with all the electrons."}, "notes": ["Sites are numbered by element in the order of the structure's list, and are given only where an element's atoms differ by 0.05 e or more.", "A Bader charge is not an oxidation state: in a salt it's usually smaller, and in an alloy it also counts how the atoms share the space.", "Our own script averages the atoms' charges, and gives any maximum of the density on a bond between two like atoms of a non-metal or metalloid to those atoms.", "Electrons between the atoms, as in an electride, count as an atom's unless the density has a maximum there.", "The values leave out spin–orbit coupling.", "The remaining notes are on the crystal's structure and ground state.", "r²SCAN can give a metal moments that are too large, or that the real one lacks, and can choose the wrong order."], "caution": "The crystal's structure or ground state is in some doubt; see the notes after the results.", "structure": {"cell": {"a": 8.796, "c": 5.89}, "sites": [["Zr", "4d", "1/3", "2/3", 0], ["Zr", "6g", 0.2442, 0, 0.25], ["Co", "2b", 0, 0, 0], ["Bi", "6g", 0.6074, 0, 0.25]], "relaxed_in": "r²SCAN", "starting_structure": "a guess, made by putting other elements into another crystal's structure, and relaxing or resizing it with learned potentials"}, "values": {"mean_charges_e": {"Zr": 1.14, "Co": -1.5, "Bi": -1.4}, "charges_of_unlike_sites_e": {"Zr1": 0.91, "Zr2": 1.3}, "mean_basin_volumes_Å3": {"Zr": 17.0, "Co": 19.2, "Bi": 31.1}}, "ground_state": {"method": "r²SCAN", "program": "our DFT code", "energy_above_hull_meV_per_atom": 0, "magnetic_order": "antiferromagnetic", "kind_of_order_is_decided_in_this_method": false}, "notes_on_the_results": {"notes": ["The remaining notes are on the crystal's structure and ground state.", "The magnetic order is undecided, since the lowest states are too close to rank with confidence."]}, "run_times": {"this_property": ["Our DFT code, r²SCAN single point with Bader charges, 2 runs (36 atoms, 162 k-points, spin-polarised): 3.9 to 7.5 min each on 16 vCPUs (AMD EPYC)."]}}